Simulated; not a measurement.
{"series": "A film of a polar (Pca2₁) fluorite-type crystal (001), 8 cation planes thick, at the polar bulk's lattice, between W(110) electrodes, polarised upwards, with one O moved from the film's outermost layer into the electrode at the bottom face", "what_changes": "the film", "about": "These values are gathered from the members' own records, and the series may have further members that aren't given here. A pair of members is compared in the methods that have both. The methods disagree on it if two put it in opposite orders, each by more than any stated margin, and it's otherwise too close to tell if one is within that margin. Signs are counted likewise. A percentage is null where the mean size is within the margin. Agreement between methods doesn't show that they're right.", "quantities": [{"quantity": "the energy to make the defect, in eV", "methods_and_checks": ["Each is a shorted, periodic stack at 0 K, relaxed in r²SCAN+rVV10 in VASP from one domain, with interfaces that the learned potential PET-MAD proposed. The other methods are single points on that structure. The electrodes are strained onto the film, by amounts and in cells that can differ between members. An alloy is one ordered arrangement. A stack with an electrode of pure Fe, Co or Ni has collinear spin, and any other has no spin, even if it's magnetic. A defect can trade electrons with the electrodes, and a charged one is then a sheet of charge, which can cost more than a dilute one would. Against measurements of which electrode takes more oxygen from Hf₀.₅Zr₀.₅O₂, three of four pairs are in the right order, which just misses our mark. TiN rightly comes before RuO₂, Mo and Pt, but W wrongly comes after Pt, by 0.3 eV (9%). Faces of nearly the same energy can have very different barriers, and the search can miss a lower one. Between HfO₂, Hf₀.₅Zr₀.₅O₂ and ZrO₂ on one electrode, beyond the usual shift between those films, 30% of the barriers differed by over 0.25 eV (14% of their mean), and the worst by 2.5 eV, which can reverse the change on switching. So such a difference may come from the face that was found, and not from the film or electrode."], "members": [{"member": "HfO₂", "note": "There is one in 79 Å², and the emptied site is -1.3 Å above the bottom cation plane and the atom is -3.3 Å above the bottom cation plane. Its cell has 79 Å², with an electrode strained by up to 2%.", "r²SCAN+rVV10": 3.5, "PBEsol": 3.21, "LDA": 3.04, "RPBE": 3.54}, {"member": "Hf₀.₅Zr₀.₅O₂", "note": "There is one in 79 Å², and the emptied site is -1.2 Å above the bottom cation plane and the atom is -3.4 Å above the bottom cation plane. Its cell has 79 Å², with an electrode strained by up to 2%.", "r²SCAN+rVV10": 3.92, "PBEsol": 3.55, "LDA": 3.4, "RPBE": 3.79}, {"member": "ZrO₂", "note": "There is one in 80 Å², and the emptied site is -1.4 Å above the bottom cation plane and the atom is -3.4 Å above the bottom cation plane. Its cell has 80 Å², with an electrode strained by up to 3%.", "r²SCAN+rVV10": 2.75, "PBEsol": 2.52, "LDA": 2.39, "RPBE": 2.8}], "agreement": {"margin": 0.05, "all methods": {"on_each_member's_sign": {"agree": 3, "disagree": 0}, "on_each_pair's_order": {"agree": 3, "disagree": 0}}, "PBEsol against r²SCAN+rVV10": {"on_each_member's_sign": {"agree": 3, "disagree": 0}, "on_each_pair's_order": {"agree": 3, "disagree": 0}, "mean_difference": -0.297, "mean_absolute_difference_as_percent_of_the_mean_size": 8.8, "mean_absolute_difference_in_changes_between_members_as_percent_of_their_mean_size": 12.0}, "LDA against r²SCAN+rVV10": {"on_each_member's_sign": {"agree": 3, "disagree": 0}, "on_each_pair's_order": {"agree": 3, "disagree": 0}, "mean_difference": -0.447, "mean_absolute_difference_as_percent_of_the_mean_size": 13.2, "mean_absolute_difference_in_changes_between_members_as_percent_of_their_mean_size": 13.7}, "RPBE against r²SCAN+rVV10": {"on_each_member's_sign": {"agree": 3, "disagree": 0}, "on_each_pair's_order": {"agree": 3, "disagree": 0}, "mean_difference": -0.0133, "mean_absolute_difference_as_percent_of_the_mean_size": 2.2, "mean_absolute_difference_in_changes_between_members_as_percent_of_their_mean_size": 15.4}}}]}